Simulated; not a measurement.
{"property": "binding of a point defect to a dislocation", "host": "Ag", "host_structure": "fcc", "dislocation": "1/2⟨110⟩ edge dislocation", "burgers_vector": "1/2⟨110⟩, 2.87 Å long", "line": "⟨112⟩", "glide_plane": "{111}", "defect": "interstitial O", "series": ["Interstitials at the 1/2⟨110⟩ edge dislocation in Ag, by defect", "Interstitial O at the dislocations of Ag, by dislocation", "Interstitial O at the 1/2⟨110⟩ edge dislocation in fcc elements, by host"], "definition": "The defect's energy in the perfect crystal less that at its best place found at the core, each over the same cell without it, so that a positive value means attraction. The defect is defined by the atoms added and removed, and may take any shape.", "cell": "A periodic cell of 744 atoms, 9.9 Å long along the line, has two straight dislocations of opposite sign. Each lies 25 Å from the nearest other, and the cell was strained to cancel its mean normal stresses across the line, which leaves shear stresses of up to 0.5 GPa. Like dislocations repeat every 45 Å on a glide plane, which makes a split or spread core narrower than a lone one. One dislocation takes the defect.", "method": "Plane-wave PAW DFT in our DFT code, at 0 K, with no vibrations or spin–orbit coupling. Every run has a cutoff of 330 eV (the middle of its fade, and below the program's default for many elements), with our DFT code's larger frozen core for Ag, and Gaussian smearing of 0.25 eV. PBEsol relaxed the structures, at its own lattice. The values in r²SCAN and RPBE are single points on those, scaled to each one's own volume. Each supercell's energy follows our DFT code's search for lower electronic states, magnetic ones included. The reference is a perfect supercell of 288 atoms with the same length along the line. Forces are under 0.02 eV/Å, with the atoms over 11 Å across the line from the defect held, on a 1×1×2 k-mesh that is shifted by a quarter step. Half-shifted meshes of 2×2×6 and 3×3×6 in the two cells, run from the same moments with no new search, change PBEsol's binding by -0.05 eV, which is added to each method's value. They also decide between places within 0.08 eV.", "search": "At the core the learned potential PET-MAD made 72 relaxations, from unlike hollows and other places and from random leaps. DFT relaxed 4 structures: the lowest of those. The perfect crystal was searched likewise, with 2 in DFT.", "known_errors": "This kind of calculation narrowly missed its check against measurements. r²SCAN gave 9 of 13 bindings within a factor of 1.5 (median error 18%), while H in Al, N in Fe, O in Ta and Ag in Al were 36 to 70% too weak. Differences between like cases had 13 of 16 signs right, but a median error of 53%, where 50% was allowed. That covers only the hosts Al, Fe, Ni, Cu, Ag, Ta and W. In a test with embedded-atom potentials, this cell bound a vacancy 16% more strongly in Al and 26% more strongly in Cu than a cell over twice as wide. In 5 DFT repeats, a line at least half as long again changed the binding by 0.015 eV (3%) on average. In 11 random cases, a search twice as wide and from another seed changed none by over 0.03 eV (3%). On nine bindings in Al, Cu, Mo and W, eight of them in smaller cells, r²SCAN in VASP differed by 0.012 eV (2%) on average, and by at most 0.035 eV (9%). On 27 in Al, Nb and Ta it differed by 0.029 eV (4%) on average, and most for Fe, whose moments differed too: by 0.12 eV (14%) in Ta, and by 0.23 eV in Nb, where our DFT code found no binding. In 58 tests of r²SCAN, PBEsol and RPBE on small cells, these settings gave forces within 0.5% of those at 600 eV with the default cores.", "binding_energy_eV": {"PBEsol": 0.46, "r²SCAN": 0.39, "RPBE": 0.33}, "agreement": "All find attraction. They span 0.13 eV, or 33% of their mean size.", "by_place": {"about": "PBEsol's binding at each unlike place that it relaxed, on the relaxations' mesh, plus the finer meshes' change of the best place's binding. So the other rows can be 0.1 eV off.", "columns": ["x from the core's middle (Å)", "y", "the clean site's volume (% over the crystal's)", "nearest atoms", "binding (eV)"], "rows": [[6.0, 2.4, 4.2, "6 Ag at 2.20–2.48 Å", 0.46], [-4.6, 1.4, 2.6, "5 Ag at 2.16–2.38 Å", 0.42], [-4.4, 0.7, 1.8, "6 Ag at 2.15–2.48 Å", 0.4]]}, "structures_in_PBEsol": {"about": "Of the main states. Atoms are given in Å from the guest, with z along the line, and at the core y normal to {111}. The crystal's nearest neighbours are 2.87 Å apart. An interstitial's clean site is the six nearest atoms of the clean cell. A Löwdin charge depends on its basis, and suits only a comparison of the two places.", "clean_core": {"atoms_unlike_the_crystal's_by_common_neighbour_analysis_in_4.96_ang_of_line": {"hcp": 12, "other": 9}}, "at_the_core": {"ang_from_the_core's_middle": 6.4, "side": "away from the extra half-plane (stretched)", "clean_site's_Voronoi_volume_percent_over_the_crystal's": 4.2, "nearest_atoms": "6 Ag at 2.20–2.48 Å", "host_atoms_that_moved_over_0.3_bonds": 0, "Lowdin_charge_e": -1.01, "moment_added_to_the_cell_muB": 0.0, "atoms": ["O 0.00 0.00 0.00", "Ag 0.45 -0.95 -1.93", "Ag -1.67 -0.96 1.08", "Ag 0.12 1.51 1.66", "Ag 1.94 -0.86 0.77", "Ag -1.47 1.45 -0.96", "Ag 1.70 1.51 -0.99", "Ag 0.91 -3.25 -0.31", "Ag 0.18 -0.85 3.32", "Ag -2.96 -0.89 -1.54", "Ag -2.97 1.44 1.63", "Ag 0.14 1.43 -3.44", "Ag 0.07 3.73 -0.19", "Ag -1.82 -3.28 -0.47", "Ag 3.15 1.57 1.51", "Ag 3.34 -0.74 -1.79", "Ag -0.45 -3.28 2.10"]}, "in_the_perfect_crystal": {"nearest_atoms": "6 Ag at 2.21–2.22 Å", "host_atoms_that_moved_over_0.3_bonds": 0, "Lowdin_charge_e": -1.02, "moment_added_to_the_cell_muB": 0.0, "atoms": ["O 0.00 0.00 0.00", "Ag 0.00 -1.28 -1.80", "Ag 0.00 1.29 1.80", "Ag 1.58 -1.27 0.90", "Ag 1.57 1.29 -0.90", "Ag -1.57 -1.28 0.90", "Ag -1.58 1.28 -0.90", "Ag 0.00 -1.17 3.31", "Ag 0.00 1.18 -3.31", "Ag 2.88 -1.17 -1.66", "Ag 0.00 -3.52 0.01", "Ag -2.88 -1.18 -1.66", "Ag 2.88 1.18 1.66", "Ag -2.88 1.18 1.66", "Ag 0.00 3.53 -0.01"]}}, "run_times": ["PBEsol relaxation of the host alone in the dipole's cell, with a search for lower electronic states, in our DFT code (744 atoms): 207 s on one H200.", "a search of a defect's sites and shapes, with the learned potential PET-MAD, 2 runs (288 to 744 atoms): 393 to 470 s each on 16 vCPUs (AMD EPYC, Intel Xeon).", "PBEsol relaxation of the defect in the dipole's cell, with a search for lower electronic states, in our DFT code, 4 runs (745 atoms): 214 to 241 s each on one H100.", "PBEsol single point of the host alone in the dipole's cell, on a finer mesh, in our DFT code (744 atoms): 96 s on one H200.", "PBEsol single point of the defect in the dipole's cell, on a finer mesh, in our DFT code, 3 runs (745 atoms): 229 to 265 s each on one H100.", "r²SCAN single point of the defect in the dipole's cell, with a search for lower electronic states, in our DFT code (745 atoms): 325 s on one H100.", "r²SCAN single point of the host alone in the dipole's cell, with a search for lower electronic states, in our DFT code (744 atoms): 300 s on one H100.", "RPBE single point of the defect in the dipole's cell, with a search for lower electronic states, in our DFT code (745 atoms): 207 s on one H100.", "RPBE single point of the host alone in the dipole's cell, with a search for lower electronic states, in our DFT code (744 atoms): 197 s on one H200.", "PBEsol relaxation of the host alone in the perfect supercell, with a search for lower electronic states, in our DFT code (288 atoms): 394 s on 32 vCPUs (AMD EPYC).", "PBEsol relaxation of the defect in the perfect supercell, with a search for lower electronic states, in our DFT code, 2 runs (289 atoms): 30 s each on one H100.", "PBEsol single point of the host alone in the perfect supercell, on a finer mesh, in our DFT code (288 atoms): 27 s on one H200.", "PBEsol single point of the defect in the perfect supercell, on a finer mesh, in our DFT code (289 atoms): 29 s on one H100.", "r²SCAN single point of the defect in the perfect supercell, with a search for lower electronic states, in our DFT code (289 atoms): 44 s on one H100.", "r²SCAN single point of the host alone in the perfect supercell, with a search for lower electronic states, in our DFT code (288 atoms): 821 s on 32 vCPUs (AMD EPYC).", "RPBE single point of the defect in the perfect supercell, with a search for lower electronic states, in our DFT code (289 atoms): 28 s on one H100.", "RPBE single point of the host alone in the perfect supercell, with a search for lower electronic states, in our DFT code (288 atoms): 510 s on 32 vCPUs (AMD EPYC)."]}